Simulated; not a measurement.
{"series": "Wet etching by OH⁻ with N(CH₃)₄⁺, with 3 further water molecules: Si–SiH₃, with H or OH on the centre", "what_changes": "the number of OH groups on the centre", "about": "These values are gathered from the members' own records, and the series may have further members that aren't given here. A pair of members is compared in the methods that have both. The methods disagree on it if two put it in opposite orders, each by more than any stated margin, and it's otherwise too close to tell if one is within that margin. Signs are counted likewise. A percentage is null where the mean size is within the margin. Agreement between methods doesn't show that they're right.", "quantities": [{"quantity": "the free-energy barrier at 25 °C, in kJ/mol, as the largest rise from the separate reactants, their complex or an intermediate", "methods_and_checks": ["Each cluster is a free molecule, whose name gives the bond that breaks after a dash, or as atoms 1 and 2 of its SMILES, and one step's rate isn't a film's etch rate. The functionals' values are def2-TZVPD single points by PySCF 2.15.1, in SMD water unless another continuum is named, on B3LYP-D4's structures, which a learned potential proposed, and with B3LYP-D4's vibrations. Any CCSD(T) is Psi4 1.11's DLPNO, with MP2's correction to the basis limit and ωB97M-V's solvation. The separate reactants are the cluster alone, and the etchant with its waters, each at 1 mol/L but for water, which is pure. Every method's barrier is along the path whose top is the lowest found by ωB97M-V, though it may start from a minimum beside that path, and every method's highest free energy is on that same path, which needn't be the lowest by the other methods. These calculations missed their check against measurements. ωB97M-V's barriers are 13 kJ/mol (17%) off on average for molecules in water, and order 49 of 53 clearly different pairs rightly, but its differences are about as far off as the measured ones are large. Against films' etch rates it's 27 kJ/mol (30%) off for Si, Ge and their compounds, and 44 (54%) too low for metals' oxides. It orders only 24 of 35 clear pairs of films rightly, and wrongly makes nitride faster than silica in dilute HF, and Ge slower than Si in H₂O₂.", "Water's own path also runs in such a bath, so a barrier above water's doesn't mean that this etchant slows the step.", "The etchant's parts start together, and the cost of bringing them together from a dilute bath is left out."], "members": [{"member": "SiH₃–SiH₃", "note": "Associative. Its zero leaves out the coming together of C₄H₁₂N⁺ and OH⁻ from a dilute bath, whose free energy is +6 kJ/mol by ωB97M-V at 1 mol/L, from three waters round each.", "ωB97M-V": 41.6, "PBE0-D3(BJ)": 44.4, "r²SCAN-D4": 43.3, "LC-ωPBE-D3(BJ)": 46.0, "ωB97M-V in C-PCM": 36.5}, {"member": "SiH₂(OH)–SiH₃", "note": "Associative. Its zero leaves out the coming together of C₄H₁₂N⁺ and OH⁻ from a dilute bath, whose free energy is +6 kJ/mol by ωB97M-V at 1 mol/L, from three waters round each.", "ωB97M-V": 53.2, "PBE0-D3(BJ)": 58.7, "r²SCAN-D4": 56.6, "LC-ωPBE-D3(BJ)": 56.4, "ωB97M-V in C-PCM": 49.9}, {"member": "SiH(OH)₂–SiH₃", "note": "Associative. Its zero leaves out the coming together of C₄H₁₂N⁺ and OH⁻ from a dilute bath, whose free energy is +6 kJ/mol by ωB97M-V at 1 mol/L, from three waters round each. Its record lists a doubt.", "ωB97M-V": 48.5, "PBE0-D3(BJ)": 54.0, "r²SCAN-D4": 48.8, "LC-ωPBE-D3(BJ)": 53.1, "ωB97M-V in C-PCM": 48.4}, {"member": "Si(OH)₃–SiH₃", "note": "Associative. Its zero leaves out the coming together of C₄H₁₂N⁺ and OH⁻ from a dilute bath, whose free energy is +6 kJ/mol by ωB97M-V at 1 mol/L, from three waters round each.", "ωB97M-V": 49.9, "PBE0-D3(BJ)": 58.1, "r²SCAN-D4": 54.1, "LC-ωPBE-D3(BJ)": 53.0, "ωB97M-V in C-PCM": 54.0}], "agreement": {"margin": 4.0, "all methods": {"on_each_member's_sign": {"agree": 4, "disagree": 0}, "on_each_pair's_order": {"agree": 3, "disagree": 0, "too_close_to_tell": 3}}, "PBE0-D3(BJ) against ωB97M-V": {"on_each_member's_sign": {"agree": 4, "disagree": 0}, "on_each_pair's_order": {"agree": 4, "disagree": 0, "too_close_to_tell": 2}, "mean_difference": 5.5, "mean_absolute_difference_as_percent_of_the_mean_size": 11.4, "mean_absolute_difference_in_changes_between_members_as_percent_of_their_mean_size": 44.8}, "r²SCAN-D4 against ωB97M-V": {"on_each_member's_sign": {"agree": 4, "disagree": 0}, "on_each_pair's_order": {"agree": 4, "disagree": 0, "too_close_to_tell": 2}, "mean_difference": 2.4, "mean_absolute_difference_as_percent_of_the_mean_size": 5.0, "mean_absolute_difference_in_changes_between_members_as_percent_of_their_mean_size": 37.0}, "LC-ωPBE-D3(BJ) against ωB97M-V": {"on_each_member's_sign": {"agree": 4, "disagree": 0}, "on_each_pair's_order": {"agree": 3, "disagree": 0, "too_close_to_tell": 3}, "mean_difference": 3.82, "mean_absolute_difference_as_percent_of_the_mean_size": 7.9, "mean_absolute_difference_in_changes_between_members_as_percent_of_their_mean_size": 15.7}, "ωB97M-V in C-PCM against ωB97M-V": {"on_each_member's_sign": {"agree": 4, "disagree": 0}, "on_each_pair's_order": {"agree": 3, "disagree": 0, "too_close_to_tell": 3}, "mean_difference": -1.1, "mean_absolute_difference_as_percent_of_the_mean_size": 6.5, "mean_absolute_difference_in_changes_between_members_as_percent_of_their_mean_size": 85.1}}}, {"quantity": "the path's highest free energy above the separate reactants at 25 °C, in kJ/mol", "methods_and_checks": ["Each cluster is a free molecule, whose name gives the bond that breaks after a dash, or as atoms 1 and 2 of its SMILES, and one step's rate isn't a film's etch rate. The functionals' values are def2-TZVPD single points by PySCF 2.15.1, in SMD water unless another continuum is named, on B3LYP-D4's structures, which a learned potential proposed, and with B3LYP-D4's vibrations. Any CCSD(T) is Psi4 1.11's DLPNO, with MP2's correction to the basis limit and ωB97M-V's solvation. The separate reactants are the cluster alone, and the etchant with its waters, each at 1 mol/L but for water, which is pure. Every method's barrier is along the path whose top is the lowest found by ωB97M-V, though it may start from a minimum beside that path, and every method's highest free energy is on that same path, which needn't be the lowest by the other methods. These calculations missed their check against measurements. ωB97M-V's barriers are 13 kJ/mol (17%) off on average for molecules in water, and order 49 of 53 clearly different pairs rightly, but its differences are about as far off as the measured ones are large. Against films' etch rates it's 27 kJ/mol (30%) off for Si, Ge and their compounds, and 44 (54%) too low for metals' oxides. It orders only 24 of 35 clear pairs of films rightly, and wrongly makes nitride faster than silica in dilute HF, and Ge slower than Si in H₂O₂.", "Water's own path also runs in such a bath, so a barrier above water's doesn't mean that this etchant slows the step.", "The etchant's parts start together, and the cost of bringing them together from a dilute bath is left out."], "members": [{"member": "SiH₃–SiH₃", "ωB97M-V": 41.6, "PBE0-D3(BJ)": 44.4, "r²SCAN-D4": 43.3, "LC-ωPBE-D3(BJ)": 46.0, "ωB97M-V in C-PCM": 36.5}, {"member": "SiH₂(OH)–SiH₃", "ωB97M-V": 30.7, "PBE0-D3(BJ)": 33.6, "r²SCAN-D4": 30.6, "LC-ωPBE-D3(BJ)": 35.7, "ωB97M-V in C-PCM": 24.6}, {"member": "SiH(OH)₂–SiH₃", "ωB97M-V": 24.8, "PBE0-D3(BJ)": 28.4, "r²SCAN-D4": 20.8, "LC-ωPBE-D3(BJ)": 32.4, "ωB97M-V in C-PCM": 16.1}, {"member": "Si(OH)₃–SiH₃", "ωB97M-V": 28.1, "PBE0-D3(BJ)": 33.5, "r²SCAN-D4": 25.6, "LC-ωPBE-D3(BJ)": 36.4, "ωB97M-V in C-PCM": 17.8}], "agreement": {"margin": 4.0, "all methods": {"on_each_member's_sign": {"agree": 4, "disagree": 0}, "on_each_pair's_order": {"agree": 3, "disagree": 0, "too_close_to_tell": 3}}, "PBE0-D3(BJ) against ωB97M-V": {"on_each_member's_sign": {"agree": 4, "disagree": 0}, "on_each_pair's_order": {"agree": 4, "disagree": 0, "too_close_to_tell": 2}, "mean_difference": 3.67, "mean_absolute_difference_as_percent_of_the_mean_size": 11.7, "mean_absolute_difference_in_changes_between_members_as_percent_of_their_mean_size": 16.0}, "r²SCAN-D4 against ωB97M-V": {"on_each_member's_sign": {"agree": 4, "disagree": 0}, "on_each_pair's_order": {"agree": 4, "disagree": 0, "too_close_to_tell": 2}, "mean_difference": -1.23, "mean_absolute_difference_as_percent_of_the_mean_size": 6.6, "mean_absolute_difference_in_changes_between_members_as_percent_of_their_mean_size": 36.8}, "LC-ωPBE-D3(BJ) against ωB97M-V": {"on_each_member's_sign": {"agree": 4, "disagree": 0}, "on_each_pair's_order": {"agree": 3, "disagree": 0, "too_close_to_tell": 3}, "mean_difference": 6.32, "mean_absolute_difference_as_percent_of_the_mean_size": 20.2, "mean_absolute_difference_in_changes_between_members_as_percent_of_their_mean_size": 27.0}, "ωB97M-V in C-PCM against ωB97M-V": {"on_each_member's_sign": {"agree": 4, "disagree": 0}, "on_each_pair's_order": {"agree": 4, "disagree": 0, "too_close_to_tell": 2}, "mean_difference": -7.55, "mean_absolute_difference_as_percent_of_the_mean_size": 24.1, "mean_absolute_difference_in_changes_between_members_as_percent_of_their_mean_size": 34.3}}}]}